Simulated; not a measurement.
{"material": "Fd-3m LiGa(111) on I-42m Cu₂ZnGeS₄(001)", "family": "metals on semiconductors and insulators", "design": {"substrate": "Cu2ZnGeS4", "film": "LiGa", "fit": 1}, "method": "One abrupt interface between two stoichiometric slabs in vacuum, at 0 K, with the film strained to the substrate. Indices are on the axes of each space group's standard setting. Each crystal was relaxed beforehand in r²SCAN+rVV10 in VASP. The learned potential PET-MAD ranked its faces and endings, and with D3 chose the arrangement, and but for magnetic metals and some other magnets set the film's thinning and inner displacements and each slab's far face, which DFT holds as they are. r²SCAN+rVV10 in our DFT code (PAW, 480 eV, dipole correction) relaxed up to 6 Å on each side of the interface, and the same atoms of each slab alone, for up to three pairs of endings. The values are those of the pair with the highest work of separation less the cost of its two cuts, which is the potential's less what the bare slabs gain in DFT. Band edges are those of the unstrained bulk crystals in HSE06, plus any spin–orbit shift from r²SCAN in VASP, lined up by the atoms' potentials in each slab's middle, and followed to the interface along any field there.", "check_against_measurements": {"summary": "The barriers were compared with published measurements on 249 pairs, whatever face was measured and with a pair's two barriers related by its measured gap, and were 0.45 eV off for electrons and 0.53 for holes (root mean square), with the largest misses on wide gaps. Their differences between two substrates under one metal beat predicting none, though for electrons only narrowly without the gaps of over 5 eV, but those between two metals on one substrate didn't: they were 0.44 eV off against 0.38, though 70% of those measured at 0.2 eV or more had the right sign. The works were compared with those of 62 pairs, mostly from liquid drops on ceramics or glass and then raised by 28% (the median by which the solid metals' calculated surface energies exceed their liquids' measured surface tensions), and were 0.76 J/m² too high on average, most of all on nitrides, SiC and diamond, and their differences were worse than predicting none (1.04 against 0.54 J/m²). The dipole is unchecked. Where two metals' barriers were calculated to differ by 0.65 eV or more, the measured difference was typically a third of that, so a ranking of metals is the calculation's, and may not hold in real contacts. The 25 electron barriers that were calculated at 0.6 eV or less, with 1.5 eV or more for holes, were 0.5 eV too low on average. About a fifth of the library was added after this comparison: most of its magnets, ordered alloys and semimetals, every crystal of over 24 atoms, and those with Pr, Nd or a noble gas. Eleven electron barriers with those metals, seven of them Cr's, were then 0.77 eV off, or 0.43 without Cr on BN, which was 2.2 eV too low. Three more were stopped unfinished.", "properties": {"electron barrier": {"bar": "missed, with an error in a change of substrate of 0.63 eV, against a bar of 0.40 and 1.31 for predicting no change", "least_change_taken_as_resolved": "0.65 eV"}, "hole barrier": {"bar": "missed, with an error in a change of substrate of 0.80 eV, against a bar of 0.40 and 1.71 for predicting no change", "least_change_taken_as_resolved": "0.8 eV"}}, "failed": {"a barrier's change between two metals on one substrate": "an error of 0.44 eV, against a bar of 0.40 and 0.38 for predicting no change", "work of separation": "an error in a change of 1.04 J/m², against a bar of 0.45 and 0.54 for predicting no change"}}, "warnings": ["Nothing tests how far the two crystals would react in time, or whether this interface could be grown. Other faces, endings or oxygen contents can give very different values."], "caution": "Some of these results are doubtful; see the notes after them.", "substrate": {"formula": "Cu2ZnGeS4", "space_group": "I-42m", "lattice_lengths_A": [5.262, 5.262, 10.58], "face": "(001)", "cells_in_the_ending": 1, "outer_planes_before_relaxing": "Cu, S₂ at 1.3 Å, ZnGe at 2.6 Å (the cut goes through a plane of Cu₂, and leaves it partly filled, with Cu)", "on_the_relaxed_bare_face": "each element's outermost atom lies at a depth of 0.0 Å for Cu, 0.3 Å for S, 1.6 Å for Zn and 1.7 Å for Ge", "hse06_gap_eV": 1.66, "r2scan_rvv10_gap_without_spin_orbit_coupling_eV": 0.8, "spin_orbit_coupling_included": true, "bare_ionisation_energy_eV": 5.42, "bare_electron_affinity_eV": 3.76}, "film": {"formula": "LiGa", "space_group": "Fd-3m", "lattice_lengths_A": [6.139, 6.139, 6.139], "face": "(111)", "cells_in_the_ending": 1, "outer_planes_before_relaxing": "Li, Ga at 0.9 Å, Ga at 1.8 Å, Li at 2.7 Å", "on_the_relaxed_bare_face": "each element's outermost atom lies at a depth of 0.0 Å for Li and 1.1 Å for Ga", "note": "The lattice lengths are the unstrained crystal's, and the bare levels the strained film's.", "bare_work_function_eV": 3.16}, "fit": "5 cells of LiGa(111) on 3 of Cu₂ZnGeS₄(001), with [1-21] along [110], in 83.1 Å² and 200 atoms; the film is strained by +2.9% and −1.0% in the plane and +0.0% along its normal", "values": {"electron_barrier_eV": 0.46, "hole_barrier_eV": 1.2, "work_of_separation_J_per_m2": 1.07, "shortest_distance_across_A": 2.33, "interface_dipole_eV": -1.05}, "standard_errors": {}, "definitions": {"electron_barrier_eV": "The substrate's conduction edge less the Fermi level.", "hole_barrier_eV": "The Fermi level less the substrate's valence edge.", "work_of_separation_J_per_m2": "The energy to part the interface into two relaxed slabs, with the film still strained.", "shortest_distance_across_A": "The shortest distance between an atom of the substrate and one of the film.", "interface_dipole_eV": "How far joining raises the film's levels against the substrate's, from where a common vacuum level puts them."}, "search": ["the learned potential PET-MAD, with D3's dispersion, relaxed 32 placings, and has a work of separation of 1.16 J/m² for this one", "Cu₂ZnGeS₄ ends, before relaxing and in one cell of its face, in Cu, S₂ at 1.3 Å, ZnGe at 2.6 Å (the cut goes through a plane of Cu₂, and leaves it partly filled, with Cu)", "LiGa ends, before relaxing and in one cell of its face, in Li, Ga at 0.9 Å, Ga at 1.8 Å, Li at 2.7 Å"], "other_endings": [], "bonding": "shortest distance across 2.33 Å (Ga–Cu, the film's atom first); contacts within 1.17 times their covalent radii and 0.7 Å of both atoms' shortest: Ga–Cu 3.6 per nm² at 2.33–2.40 Å, Li–S 8.4 per nm² at 2.41–2.63 Å, Li–Cu 6.0 per nm² at 2.60–2.84 Å", "structure": {"cell_A": [[5.262, 5.262, 0.0], [-10.525, 5.262, 0.0], [0.0, 0.0, 53.76]], "symbols": "Cu S S Zn Ge S S Cu Cu S S Zn Ge S S Cu Cu S S Zn Ge S S Cu Cu S S Zn Ge S S Cu Cu S S Zn Ge S S Cu Cu S S Zn Ge S S Cu Cu S S Zn Ge S S Cu Cu S S Zn Ge S S Cu Cu S S Zn Ge S S Cu Cu S S Zn Ge S S Cu Cu S S Zn Ge S S Cu Cu S S Zn Ge S S Cu Cu S S Zn Ge S S Cu Cu S S Zn Ge S S Cu Cu S S Zn Ge S S Cu Li Ga Ga Li Li Ga Ga Li Li Ga Ga Li Li Ga Ga Li Li Ga Ga Li Li Ga Ga Li Li Ga Ga Li Li Ga Ga Li Li Ga Ga Li Li Ga Ga Li Li Ga Ga Li Li Ga Ga Li Li Ga Ga Li Li Ga Ga Li Li Ga Ga Li Li Ga Ga Li Li Ga Ga Li Li Ga Ga Li Li Ga Ga Li Li Ga Ga Li", "substrate_atoms": 120, "positions_from_the_learned_potential_A": [[-2.64, 5.27, 6.88], [-4.04, 6.8, 7.14], [-6.49, 3.74, 7.14], [-5.27, 5.27, 8.47], [-2.63, 7.9, 8.52], [-3.9, 9.19, 9.87], [-1.36, 6.61, 9.87], [-5.26, 7.89, 11.15], [-2.63, 5.27, 11.17], [-6.54, 3.99, 12.47], [-3.99, 6.54, 12.47], [-2.63, 7.89, 13.81], [-5.26, 5.26, 13.81], [-1.28, 6.54, 15.16], [-3.99, 9.25, 15.16], [-2.63, 5.26, 16.46], [-5.26, 7.89, 16.46], [-3.91, 6.62, 17.76], [-6.62, 3.91, 17.76], [-5.26, 5.26, 19.1], [-2.63, 7.89, 19.1], [-3.91, 9.17, 20.45], [-1.36, 6.62, 20.45], [-5.26, 7.89, 21.75], [-2.63, 5.26, 21.75], [-6.54, 3.99, 23.05], [-3.99, 6.54, 23.05], [-2.63, 7.89, 24.39], [-5.26, 5.26, 24.39], [-1.28, 6.54, 25.74], [-3.99, 9.25, 25.74], [-2.63, 5.26, 27.04], [-5.26, 7.89, 27.03], [-3.9, 6.62, 28.33], [-6.59, 3.95, 28.32], [-5.26, 5.29, 29.72], [-2.62, 7.92, 29.63], [-3.92, 9.07, 31.05], [-1.32, 6.67, 30.98], [-7.6, 4.93, 32.23], [-7.9, 5.27, 6.88], [1.22, 1.54, 7.14], [-6.49, 9.0, 7.14], [-0.0, 0.0, 8.47], [2.63, 2.63, 8.52], [1.36, 3.93, 9.87], [-6.63, 6.61, 9.87], [0.0, 2.63, 11.15], [-7.89, 5.27, 11.17], [3.99, 3.99, 12.47], [1.28, 1.28, 12.47], [2.63, 2.63, 13.81], [-10.52, 5.26, 13.81], [-6.54, 6.54, 15.16], [1.28, 3.99, 15.16], [-7.89, 5.26, 16.46], [0.0, 2.63, 16.46], [1.36, 1.36, 17.76], [3.91, 3.91, 17.76], [0.0, 0.0, 19.1], [2.63, 2.63, 19.1], [1.36, 3.91, 20.45], [-6.62, 6.62, 20.45], [0.0, 2.63, 21.75], [-7.89, 5.26, 21.75], [3.99, 3.99, 23.05], [1.28, 1.28, 23.05], [2.63, 2.63, 24.39], [0.0, 0.0, 24.39], [-6.54, 6.54, 25.74], [1.28, 3.99, 25.74], [-7.9, 5.27, 27.02], [0.01, 2.62, 27.04], [-9.2, 6.58, 28.35], [-6.63, 9.14, 28.35], [-5.28, 10.48, 29.72], [-7.9, 7.84, 29.67], [1.32, 3.86, 31.06], [-6.63, 6.65, 31.1], [2.15, 5.67, 32.13], [2.62, 5.27, 6.88], [1.22, 6.8, 7.14], [-1.23, 3.74, 7.14], [-0.0, 5.27, 8.47], [-2.63, 2.63, 8.52], [-3.9, 3.93, 9.87], [-1.36, 1.35, 9.87], [-5.26, 2.63, 11.15], [2.63, 5.27, 11.17], [-1.28, 3.99, 12.47], [1.28, 6.54, 12.47], [-2.63, 2.63, 13.81], [0.0, 5.26, 13.81], [-1.28, 1.28, 15.16], [-3.99, 3.99, 15.16], [2.63, 5.26, 16.46], [-5.26, 2.63, 16.46], [1.36, 6.62, 17.76], [-1.36, 3.91, 17.76], [0.0, 5.26, 19.1], [-2.63, 2.63, 19.1], [-3.91, 3.91, 20.45], [-1.36, 1.36, 20.45], [-5.26, 2.63, 21.75], [2.63, 5.26, 21.75], [-1.28, 3.99, 23.05], [1.28, 6.54, 23.05], [-2.63, 2.63, 24.39], [0.0, 5.26, 24.39], [-1.28, 1.28, 25.74], [-3.99, 3.99, 25.74], [2.65, 5.25, 27.03], [-5.26, 2.63, 27.04], [1.37, 6.61, 28.33], [-1.35, 3.9, 28.34], [0.02, 5.26, 29.65], [-2.63, 2.63, 29.68], [-3.92, 3.89, 31.03], [-1.34, 1.37, 31.03], [-2.61, 5.27, 32.14], [-7.15, 7.09, 46.88], [2.65, 4.26, 45.85], [-5.42, 8.81, 45.14], [-7.19, 7.04, 44.15], [2.6, 4.21, 43.2], [-5.49, 8.74, 42.34], [-7.25, 6.98, 41.45], [2.57, 4.17, 40.56], [-5.5, 8.73, 39.68], [-7.26, 6.97, 38.79], [2.56, 4.19, 37.92], [-5.56, 8.66, 37.12], [-7.36, 6.87, 35.92], [2.48, 4.12, 35.2], [-5.63, 8.66, 34.54], [-0.88, 0.73, 33.31], [0.22, 4.99, 46.88], [-0.51, 7.42, 45.85], [1.95, 6.71, 45.14], [0.17, 4.94, 44.15], [-0.56, 7.37, 43.2], [1.88, 6.64, 42.34], [0.11, 4.87, 41.45], [-0.59, 7.33, 40.56], [1.87, 6.63, 39.68], [0.11, 4.87, 38.79], [-0.62, 7.31, 37.92], [1.78, 6.67, 36.94], [0.01, 4.81, 36.04], [-0.7, 7.24, 35.25], [1.72, 6.51, 34.31], [-5.26, 2.64, 32.53], [-0.83, 0.78, 46.88], [-1.56, 3.21, 45.85], [0.89, 2.5, 45.14], [-0.88, 0.73, 44.15], [-1.61, 3.16, 43.2], [0.82, 2.43, 42.34], [-0.94, 0.66, 41.45], [-1.64, 3.12, 40.56], [0.81, 2.42, 39.68], [-0.94, 0.66, 38.79], [-1.66, 3.09, 37.9], [0.79, 2.4, 37.2], [-0.98, 0.58, 36.11], [-1.71, 3.0, 35.15], [0.73, 2.34, 34.67], [-0.07, 4.52, 33.12], [-2.94, 8.15, 46.88], [-8.92, 5.31, 45.85], [-6.47, 4.6, 45.14], [-2.98, 8.1, 44.15], [-8.98, 5.26, 43.2], [-6.54, 4.53, 42.34], [-3.04, 8.03, 41.45], [-9.01, 5.22, 40.56], [-6.55, 4.52, 39.68], [-3.05, 8.03, 38.79], [-9.0, 5.19, 37.87], [-6.48, 4.45, 36.95], [-3.12, 8.01, 36.02], [-9.1, 5.14, 34.98], [-6.62, 4.44, 34.31], [-7.76, 7.89, 32.82], [-3.99, 3.94, 46.88], [-4.71, 6.37, 45.85], [-2.26, 5.66, 45.14], [-4.04, 3.89, 44.15], [-4.77, 6.31, 43.2], [-2.33, 5.59, 42.34], [-4.1, 3.82, 41.45], [-4.8, 6.28, 40.56], [-2.34, 5.57, 39.68], [-4.1, 3.82, 38.79], [-4.82, 6.27, 37.91], [-2.45, 5.5, 37.01], [-4.16, 3.76, 35.47], [-4.89, 6.24, 35.15], [-2.39, 5.5, 34.45], [-3.31, 7.83, 33.08]], "relaxed_positions_A": [[-2.64, 5.27, 6.88], [-4.04, 6.8, 7.14], [-6.49, 3.74, 7.14], [-5.27, 5.27, 8.47], [-2.63, 7.9, 8.52], [-3.9, 9.19, 9.87], [-1.36, 6.61, 9.87], [-5.26, 7.89, 11.15], [-2.63, 5.27, 11.17], [-6.54, 3.99, 12.47], [-3.99, 6.54, 12.47], [-2.63, 7.89, 13.81], [-5.26, 5.26, 13.81], [-1.28, 6.54, 15.16], [-3.99, 9.25, 15.16], [-2.63, 5.26, 16.46], [-5.26, 7.89, 16.46], [-3.91, 6.62, 17.76], [-6.62, 3.91, 17.76], [-5.26, 5.26, 19.1], [-2.63, 7.89, 19.1], [-3.91, 9.17, 20.45], [-1.36, 6.62, 20.45], [-5.26, 7.89, 21.75], [-2.63, 5.26, 21.75], [-6.54, 3.99, 23.05], [-3.99, 6.54, 23.05], [-2.63, 7.89, 24.39], [-5.26, 5.26, 24.39], [-1.28, 6.54, 25.74], [-3.99, 9.25, 25.74], [-2.63, 5.26, 27.04], [-5.27, 7.9, 27.03], [-3.92, 6.62, 28.32], [-6.59, 3.96, 28.31], [-5.26, 5.29, 29.72], [-2.62, 7.93, 29.62], [-3.9, 9.09, 31.05], [-1.31, 6.68, 30.95], [-7.5, 4.89, 32.2], [-7.9, 5.27, 6.88], [1.22, 1.54, 7.14], [-6.49, 9.0, 7.14], [-0.0, 0.0, 8.47], [2.63, 2.63, 8.52], [1.36, 3.93, 9.87], [-6.63, 6.61, 9.87], [0.0, 2.63, 11.15], [-7.89, 5.27, 11.17], [3.99, 3.99, 12.47], [1.28, 1.28, 12.47], [2.63, 2.63, 13.81], [-10.52, 5.26, 13.81], [-6.54, 6.54, 15.16], [1.28, 3.99, 15.16], [-7.89, 5.26, 16.46], [0.0, 2.63, 16.46], [1.36, 1.36, 17.76], [3.91, 3.91, 17.76], [0.0, 0.0, 19.1], [2.63, 2.63, 19.1], [1.36, 3.91, 20.45], [-6.62, 6.62, 20.45], [0.0, 2.63, 21.75], [-7.89, 5.26, 21.75], [3.99, 3.99, 23.05], [1.28, 1.28, 23.05], [2.63, 2.63, 24.39], [0.0, 0.0, 24.39], [-6.54, 6.54, 25.74], [1.28, 3.99, 25.74], [-7.91, 5.28, 27.03], [0.01, 2.62, 27.04], [-9.2, 6.58, 28.35], [-6.62, 9.16, 28.34], [-5.28, 10.49, 29.73], [-7.91, 7.86, 29.68], [1.32, 3.9, 31.05], [-6.63, 6.66, 31.09], [2.13, 5.71, 32.14], [2.62, 5.27, 6.88], [1.22, 6.8, 7.14], [-1.23, 3.74, 7.14], [-0.0, 5.27, 8.47], [-2.63, 2.63, 8.52], [-3.9, 3.93, 9.87], [-1.36, 1.35, 9.87], [-5.26, 2.63, 11.15], [2.63, 5.27, 11.17], [-1.28, 3.99, 12.47], [1.28, 6.54, 12.47], [-2.63, 2.63, 13.81], [0.0, 5.26, 13.81], [-1.28, 1.28, 15.16], [-3.99, 3.99, 15.16], [2.63, 5.26, 16.46], [-5.26, 2.63, 16.46], [1.36, 6.62, 17.76], [-1.36, 3.91, 17.76], [0.0, 5.26, 19.1], [-2.63, 2.63, 19.1], [-3.91, 3.91, 20.45], [-1.36, 1.36, 20.45], [-5.26, 2.63, 21.75], [2.63, 5.26, 21.75], [-1.28, 3.99, 23.05], [1.28, 6.54, 23.05], [-2.63, 2.63, 24.39], [0.0, 5.26, 24.39], [-1.28, 1.28, 25.74], [-3.99, 3.99, 25.74], [2.64, 5.25, 27.03], [-5.26, 2.64, 27.04], [1.38, 6.63, 28.31], [-1.34, 3.91, 28.33], [0.03, 5.27, 29.64], [-2.62, 2.65, 29.68], [-3.91, 3.91, 31.03], [-1.33, 1.39, 31.04], [-2.58, 5.29, 32.16], [-7.18, 7.06, 46.97], [2.62, 4.23, 45.94], [-5.46, 8.78, 45.23], [-7.23, 7.01, 44.25], [2.56, 4.17, 43.29], [-5.53, 8.71, 42.43], [-7.29, 6.95, 41.54], [2.54, 4.14, 40.65], [-5.54, 8.7, 39.77], [-7.29, 6.94, 38.88], [2.54, 4.16, 37.98], [-5.59, 8.64, 37.16], [-7.35, 6.88, 35.96], [2.47, 4.11, 35.29], [-5.63, 8.67, 34.54], [-0.85, 0.71, 33.35], [0.18, 4.96, 46.97], [-0.54, 7.39, 45.94], [1.91, 6.68, 45.23], [0.14, 4.91, 44.25], [-0.59, 7.33, 43.29], [1.84, 6.61, 42.43], [0.08, 4.84, 41.54], [-0.62, 7.3, 40.65], [1.83, 6.59, 39.77], [0.07, 4.84, 38.88], [-0.62, 7.28, 37.97], [1.77, 6.62, 36.98], [0.01, 4.77, 36.1], [-0.72, 7.22, 35.31], [1.72, 6.5, 34.36], [-5.28, 2.67, 32.58], [-0.87, 0.75, 46.97], [-1.59, 3.18, 45.94], [0.86, 2.47, 45.23], [-0.91, 0.7, 44.25], [-1.65, 3.12, 43.29], [0.79, 2.4, 42.43], [-0.97, 0.63, 41.54], [-1.67, 3.09, 40.65], [0.78, 2.38, 39.77], [-0.98, 0.63, 38.88], [-1.66, 3.05, 37.95], [0.8, 2.35, 37.23], [-0.97, 0.58, 36.16], [-1.73, 2.99, 35.2], [0.75, 2.33, 34.67], [-0.06, 4.46, 33.16], [-2.97, 8.11, 46.97], [-8.96, 5.28, 45.94], [-6.51, 4.57, 45.23], [-3.02, 8.06, 44.25], [-9.01, 5.23, 43.29], [-6.58, 4.5, 42.43], [-3.08, 8.0, 41.54], [-9.04, 5.19, 40.65], [-6.59, 4.49, 39.77], [-3.08, 7.99, 38.88], [-9.02, 5.16, 37.93], [-6.53, 4.45, 36.99], [-3.15, 7.99, 36.09], [-9.11, 5.13, 35.12], [-6.63, 4.44, 34.35], [-7.73, 7.93, 32.86], [-4.03, 3.9, 46.97], [-4.75, 6.33, 45.94], [-2.3, 5.62, 45.23], [-4.07, 3.85, 44.25], [-4.8, 6.28, 43.29], [-2.37, 5.55, 42.43], [-4.13, 3.79, 41.54], [-4.83, 6.24, 40.65], [-2.38, 5.54, 39.77], [-4.14, 3.78, 38.88], [-4.83, 6.24, 37.96], [-2.46, 5.47, 37.05], [-4.19, 3.74, 35.65], [-4.9, 6.22, 35.21], [-2.42, 5.48, 34.47], [-3.33, 7.85, 33.12]], "largest_force_eV_per_A": 0.036}, "notes_on_the_results": {"known_limit": "Against measurements of liquid metals on crystals with a gap, this method's works of separation did worse than predicting no change. They are those of ideal, clean faces, and can be many times the measured ones, above all on diamond, SiC and nitrides. Our DFT code often warns that a k-mesh, which is shifted off Γ, lacks the crystal's symmetry. For 107 bulk crystals with that warning, the HSE06 gaps were within 0.1 eV of VASP's. Its effect on the slabs is untested. ", "warnings": ["Cu₂ZnGeS₄'s bare levels, and so the dipole, are those of its partly filled plane, and may be far from a real surface's. So may the line-up, where the crystals hardly bond.", "The joined cell has rearranged, moving an atom of Li in LiGa by 1.9 Å, and another search could end elsewhere."]}, "run_times": ["structure search with the learned potential PET-MAD and D3 (200 atoms): 467 s on 16 vCPUs (AMD EPYC).", "r²SCAN+rVV10 potentials and edges of a bulk crystal in our DFT code (8 atoms): 7 s on 16 vCPUs (AMD EPYC).", "HSE06 band edges of a bulk crystal in our DFT code (8 atoms): 18 s on 16 vCPUs (AMD EPYC).", "r²SCAN+rVV10 relaxation of a slab in our DFT code, 3 runs (80 to 200 atoms): 88 to 419 s each on 16 vCPUs (AMD EPYC).", "r²SCAN+rVV10 single point of a slab in our DFT code (200 atoms): 547 s on 60 vCPUs (Intel Xeon).", "r²SCAN+rVV10 single point of a slab in our DFT code, 2 runs (80 to 120 atoms): 110 to 361 s each on 16 vCPUs (AMD EPYC)."]}